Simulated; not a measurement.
{"reaction": "WH2Cp2 + Cl → WHCp2 + HCl", "what": "Abstraction in the gas: Cl takes H from W.", "abbreviations": {"Cp": "cyclopentadienyl, C5H5"}, "about": "One reaction of two uncharged molecules in the gas. The first is a precursor for atomic layer or chemical vapour deposition, a fragment of one or the product of its earlier exchanges, and the other a co-reactant, etchant, by-product or radical that it may meet. Such reactions run where doses overlap, and are only analogues of those on a surface. The reaction was listed by rule, so the same pair may react faster in another way, and its molecules may never have been made. Each is taken as a monomer, though some, such as BH3 and many of Al's, dimerise. Formulas show which atoms are joined, and no multiple bonds.", "method": {"program": "PySCF 2.15.1, in Gaussian basis sets with density fitting. Elements beyond Kr have scalar-relativistic core potentials, and lighter ones no relativity.", "search": "The learned potential OrbMol-v2 searched each molecule's shapes, conformers and spins. It sought the path from random guesses with the bonds half made, and by drawing the free molecules together, and followed each saddle down on both sides. Isomers of one complex are taken to interconvert freely.", "structures": "The lowest few forms of each molecule and the lowest path's saddles were relaxed in ωB97X-D3(BJ), in def2-TZVP with def2-SVP on C and H. So were that path's intermediates, and the reactants' complex and the deepest one where the potential binds them by over 34 kJ/mol, in one whole spin. That functional also gave the harmonic vibrations (by finite differences), the dipoles, the Mayer bond orders and the Hirshfeld charges, whose free atoms are spherical, spin-restricted Hartree–Fock ones.", "energies": "Single points on those structures in def2-TZVPD, with no counterpoise correction. ωB97M-V is the main method, and each molecule has the spin that is lowest in it. Open shells are unrestricted, and so is a singlet saddle, pair's complex or molecule with a partly filled d shell, where ωB97X-D3(BJ) finds that lower. Those states were tested for stability only in that functional, from which the others start. The d⁰ molecules of Cr, Ru and Os were tested too, unless a doubt says otherwise, but are taken as open shells only where all four functionals prefer that by 8 kJ/mol or more, since exact exchange favours it. Other singlet molecules are restricted and untested. r²SCAN has no exact exchange, and usually puts barriers too low. Spin–orbit coupling is left out, but for the levels of free O, OH and halogen atoms, which are from separate first-order PBE0 runs in our DFT code.", "thermal_terms": "Ideal gases at 1 bar, of rigid rotors with unscaled harmonic vibrations, each in one conformer. The entropy of modes under about 100 cm⁻¹ is damped by Grimme's formula. All the methods share these terms.", "rates": "Transition-state theory from the free reactants over each saddle, with Eckart's tunnelling. That is in series with their meeting, as hard spheres 5 Å across, and with the products' parting, by detailed balance with such a meeting (or for a single product, with its falling apart at kT/h). They're forward rates, in the limit of high pressure, with any complex in a steady state. An error of 10 kJ/mol changes one eightfold at 300 °C. The shared entropies' error can be tenfold too, and isn't in the spread."}, "known_errors": ["Against measurements on small molecules, ωB97M-V missed three of our five marks. Its reaction enthalpies are off by 7 kJ/mol on average (8%) in 27 cases with no transition metal, which passed, and by 20 (24%) in 14 with one, which missed. Its 16 rates of abstraction are off threefold on average, which passed. Its 12 other rates are off twentyfold, and their changes between like cases by 106%, which missed. The worst are its only two of transition metals: Ti(NMe2)4 with NH3 is ten million times too slow, for no known reason, and Fe(CO)4 with H2, which changes spin, 20,000 times too fast. Its 20 activation energies are off by 7 kJ/mol (42%), which missed. In that order CCSD(T), which lacks that Ti case, is off by 6%, 16%, elevenfold, eightfold and 21%. Four more cases have no calculated rate. Nearly all the rates are of silanes and germanes, and none is of Mo, W, Ru, Rh or Ir, nor of an exchange between centres, a silylation, an addition to an oxo or a transfer of O.", "In 47 random cases with a rate, most of them small, a separate search from other random starts gave one over ten times higher in 1 (2%), by 300,000 times, and over ten times lower in 2.", "DFT refines only the potential's lowest saddle for a stage, unless that fails. "], "molecules": {"WH2Cp2": {"spin": "singlet", "reacting_bonds": ["W–H 1.70 Å, order 0.90"], "charges_e": ["W +0.17"], "dipole_D": 1.55, "symmetry_number": 2}, "Cl": {"spin": "doublet", "dipole_D": 0.0, "symmetry_number": 1}, "WHCp2": {"spin": "doublet", "charges_e": ["W +0.20"], "dipole_D": 1.03, "symmetry_number": 2}, "HCl": {"spin": "singlet", "reacting_bonds": ["Cl–H 1.28 Å, order 0.99"], "charges_e": ["Cl -0.13"], "dipole_D": 1.26, "symmetry_number": 1}}, "reaction_enthalpy_at_298_K_kJ_mol": {"ωB97M-V": -128.4, "PW6B95-D3(BJ)": -123.5, "PBE0-D3(BJ)": -126.7, "r²SCAN-D4": -127.1, "range": "4.9 kJ/mol, 4% of their mean size", "signs": "agree"}, "of_which_zero_point_kJ_mol": -8.1, "reaction_entropy_at_298_K_J_mol_K": 32.0, "ωB97M-V_reaction_free_energy_at_1_bar_kJ_mol": {"100 °C": -140.2, "200 °C": -143.1, "300 °C": -146.0, "400 °C": -148.7}, "paths": [{"whole_spin": "doublet", "tries": 224, "path": "The lowest found. A lower one may exist.", "stages": [{"saddle_between": "the reactants' complex and the products' complex, by descents in DFT", "imaginary_mode_cm-1": "739i", "enthalpy_over_the_free_reactants_at_298_K_kJ_mol": {"ωB97M-V": -130.0, "PW6B95-D3(BJ)": -135.8, "PBE0-D3(BJ)": -143.2, "r²SCAN-D4": -154.1, "range": "24.1 kJ/mol, 17% of their mean size", "signs": "agree"}, "of_which_zero_point_kJ_mol": -6.5, "entropy_at_298_K_J_mol_K": -108.6, "parting": ["W–H 1.84 Å, order 0.48"], "forming": ["Cl–H 1.66 Å, order 0.38"], "other_bonds_between_the_two": ["W–Cl 3.24 Å, order 0.33"], "charge_on_the_first_reactants_atoms_e": 0.35, "spin_on_them": 0.79, "structure_Å": "W 0.00 0.00 0.00; C -0.24 -1.94 -1.19; H 0.42 -2.79 -1.05; C -1.44 -1.69 -0.45; H -1.83 -2.32 0.35; C -2.01 -0.48 -0.95; H -2.93 -0.02 -0.61; C -1.18 0.00 -2.01; H -1.34 0.91 -2.59; C -0.10 -0.90 -2.16; H 0.71 -0.81 -2.88; C -1.01 1.54 1.35; H -2.09 1.69 1.33; C -0.31 0.60 2.16; H -0.74 -0.10 2.88; C 1.09 0.73 1.88; H 1.89 0.16 2.34; C 1.24 1.77 0.91; H 2.18 2.11 0.48; C -0.05 2.26 0.57; H -0.27 3.04 -0.16; H 1.51 0.11 -0.75; H 1.13 -1.30 0.65; Cl 1.00 -2.52 1.77"}], "lowest_complexes_found": [{"what": "the reactants' complex", "enthalpy_over_the_free_reactants_at_298_K_kJ_mol": {"ωB97M-V": -159.1, "PW6B95-D3(BJ)": -162.9, "PBE0-D3(BJ)": -160.8, "r²SCAN-D4": -171.0, "range": "11.9 kJ/mol, 7% of their mean size", "signs": "agree"}, "entropy_at_298_K_J_mol_K": -109.5, "parting": ["W–H 1.69 Å, order 0.88"], "forming": ["Cl–H 2.66 Å, order 0.00"], "other_bonds_between_the_two": ["W–Cl 2.99 Å, order 0.56"], "charge_on_the_first_reactants_atoms_e": 0.48, "spin_on_them": 0.78}, {"what": "the products' complex", "enthalpy_over_the_free_reactants_at_298_K_kJ_mol": {"ωB97M-V": -161.8, "PW6B95-D3(BJ)": -157.1, "PBE0-D3(BJ)": -165.8, "r²SCAN-D4": -165.3, "range": "8.7 kJ/mol, 5% of their mean size", "signs": "agree"}, "entropy_at_298_K_J_mol_K": -94.0, "parting": ["W–H 2.59 Å, order 0.08"], "forming": ["Cl–H 1.32 Å, order 0.86"], "charge_on_the_first_reactants_atoms_e": 0.2, "spin_on_them": 1.0}]}], "rates": {"°C": [100, 200, 300, 400], "log10_rate_constant_cm3_per_molecule_and_s": {"ωB97M-V": [-9.4, -9.4, -9.3, -9.3], "PW6B95-D3(BJ)": [-9.4, -9.4, -9.3, -9.3], "PBE0-D3(BJ)": [-9.4, -9.4, -9.3, -9.3], "r²SCAN-D4": [-9.4, -9.4, -9.3, -9.3], "range": [0.0, 0.0, 0.0, 0.0]}, "ωB97M-V_log10_chance_per_collision": [0.0, 0.0, 0.0, 0.0], "ωB97M-V_limited_at_300_°C_by": "the reactants' meeting, so this is only a ceiling, and the need to line up can make the real rate far lower", "ωB97M-V_tunnelling_factor_at_the_highest_saddle": [1.0, 1.0, 1.0, 1.0]}, "doubts": ["An open 5d shell has strong spin–orbit coupling, which is left out, and can move these energies by tens of kJ/mol.", "Some of these results are doubtful; see the notes after them."], "notes_on_the_results": {"doubts": ["Its highest saddle lies below the free reactants in electronic energy, where transition-state theory overstates the rate. No barrier was sought on the way into the complex before it."]}, "run_times": ["search over shapes, conformers and spins, with the learned potential OrbMol-v2, 3 runs (2 to 23 atoms): 10 to 240 s each on 4 vCPUs (AMD EPYC).", "ωB97X-D3(BJ) relaxations and vibrations, and single points in four functionals, in PySCF, 2 runs (22 to 23 atoms): 2,770 to 3,398 s each on 8 vCPUs (AMD EPYC, Intel Xeon).", "ωB97X-D3(BJ) relaxations and vibrations, and single points in four functionals, in PySCF, 2 runs (1 to 2 atoms): 4 to 8 s each on 4 vCPUs (AMD EPYC).", "search for a reaction's path, with the learned potential OrbMol-v2, 2 runs (24 atoms): 1,010 to 1,215 s each on 16 vCPUs (AMD EPYC).", "ωB97X-D3(BJ) saddle search and vibrations, and single points in four functionals, in PySCF (24 atoms): 9,210 s on 8 vCPUs (Intel Xeon).", "ωB97X-D3(BJ) relaxation of a complex, its vibrations, and single points in four functionals, in PySCF, 2 runs (24 atoms): 4,950 to 7,720 s each on 8 vCPUs (Intel Xeon)."]}